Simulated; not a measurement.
{"film": "amorphous In–Sn–Zn oxide (In:Sn:Zn = 4:1:1)", "defect": "an oxygen vacancy", "series": "Oxygen vacancies in amorphous In–Sn–Zn oxide (In:Sn:Zn = 4:1:1), from site to site", "method": "Plane-wave PAW DFT in our DFT code, at the one k-point (¼, ¼, ¼) and at the film's own fixed lattice. r²SCAN found the structures, with the middle of a smooth cutoff at 330 eV in the searches and then at 540 eV. HSE06, DD-PBE0 and HISS are single points at those structures, at 510 eV. DD-PBE0 has 1/ε∞ = 0.248 of exact exchange, by the film's calculated ε∞, and HISS is a double range-separated hybrid. An even number of electrons was relaxed without spin, and then tested for a lower magnetic state in r²SCAN, but in the hybrids only at saddles with a narrow gap. \"HSE06, relaxed\" is no single point, but has each structure converged again in HSE06. At each charge DFT relaxed starting structures about the site, and for a full shell that stayed there a learned potential proposed more. The lowest form at the site was taken, which needn't be the lowest in the cell. Where hops were searched, it then settled, step by step, into any lower minimum that it reaches with its electrons kept, either over less than 0.2 eV or, if that minimum is no hop away, by a way no higher than its lowest hop. Values are for the settled form unless they say otherwise. A vacancy lies at that O site of the perfect film which is left over when all O are matched to those by the least movement, so it can move while trapped electrons stay on some of the same metals. An ionised one often settles at another site, and its main level then includes that move. Annealing, which wasn't done, would let an ionised one find lower sites and the glass close up further about it, and so raise its levels. Where no other start held two electrons, some moved metals or an O by 1 to 3 Å to make room for them, and how fast such a form arises is unknown. A hop moves an O or H by over 1.5 Å to another site, or changes what an H is bonded to. It keeps any trapped electrons at every minimum and saddle on its way, and in r²SCAN has a barrier back of at least 0.15 eV. Its barrier is r²SCAN's highest saddle over the start, with no zero-point energy or correction for images. Where it has several, those within 0.1 eV of that one were tested too, and some lower ones, as where its prefactor is large. Its rate adds the waiting time over any of them that lengthens the wait by a quarter or more in some method. An untested one may still be the slowest. A rate is along that one way, and counts no time in any minimum but the start. A hop's end may fall further. A single hop may be undone, so these aren't the activation energies of diffusion. Climbing-image nudged elastic bands (NEBs) ran towards the likeliest neighbouring minima. A saddle was sought at each hump, and any that converged was relaxed down both sides, until saddles, or NEBs with no hump, joined the two ends, or a few rounds had run. The lowest hops found are given, with each sort of end in turn. Rates are from harmonic transition-state theory with quantum modes and no thermal expansion, times Skodje and Truhlar's tunnelling factor for a parabolic barrier. A prefactor is one saddle's rate divided by exp(−barrier/kT), so it includes the zero-point energy, which the barrier leaves out. Every method's rate has r²SCAN's prefactor, in which any other mode within 15 cm⁻¹ of zero counts as 15. The modes are the whole cell's, at the lower cutoff. Structures and charges are r²SCAN's. A metal counts as bonded to O and to H within 2.65 and 2.45 Å for In, 2.6 and 2.35 Å for Sn and 2.5 and 2.25 Å for Zn. A bond to O is broken or made if it passes that by 0.15 Å on both sides. Coordinates are in Å from the O, the vacant site, the H or the middle of two H.", "film's_making": "The film is modelled by 6 cubic and periodic cells of 150 atoms, with no surface and no hydrogen of their own. They're fully oxidised (In at +3, Sn at +4, Zn at +2), so no cation dopes them, and they have no carriers. A learned potential cooled each from a melt, at 30 K/ps from 1,900 to 700 K, at no pressure. Its cations began mixed at random, and cells so small can't show whether they would separate. r²SCAN relaxed the cells to zero pressure, though a cube keeps a shear stress, mostly of 1 to 2 GPa, and aged them: it put a vacancy (neutral, and +2) or a proton at each O, or a hydride beside each metal atom, relaxed, undid that and relaxed again, and kept forms that were over 0.04 eV lower with no O–O or metal–metal bond. A wider search can still find lower ones. A sputtered or ALD film isn't made so, and its structure may differ.", "known_errors": "A random sample of defects was repeated, across some tens of amorphous oxides of In or Sn with various other cations. At the same structures, 55 r²SCAN barriers differed in VASP by 0.04 eV (root mean square; 5% of their mean). Against the RPA at the same structures, 227 barriers differed by 14% of their mean in r²SCAN, 8% in HSE06, 7% in DD-PBE0 and 18% in HISS (root mean squares). On average r²SCAN's were 7% lower, and HISS's 7% higher. The following tests are of the same methods in amorphous In–Ga–Zn oxides, and not in this film. At 34 sites r²SCAN's search was repeated with twice the effort and another seed. Of their 50 lowest barriers, 37 stayed within 0.05 eV. The rest moved by a median of 24%, and three several-fold, mostly as the defect began in another form. At the full cutoff and with opposite finite differences, 12 hops' r²SCAN prefactors moved by 0.08 of a decade (root mean square; 20%), but the harmonic approximation itself wasn't tested. Converged again in cells eight times as large, in r²SCAN at the lower cutoff, 61 barriers moved by 0.10 eV (root mean square; 12% of their mean), and most where the defect rearranges the film widely. Nine more had saddles whose filled level lay over r²SCAN's conduction edge or within 0.3 eV of it, and at least four of those ionised. Even with their electrons kept at the defect, the nine fell by 25% on average (17% in HSE06 at those structures), and two by over 75%. ", "lab_check": "Nothing that this method gives for defects in this film has been checked against measurements. Against six measured amorphous oxides with Sn or Mg, HSE06's gaps were on average 31% too narrow, and HISS's and DD-PBE0's 12 and 15% off (root mean squares). What follows is of the same method in oxides of In, Ga and Zn alone. We found no measured barrier or rate that is known to be this defect's, so these values are unchecked. Models of films' anneals and transistors' drift that were built on like calculations have missed their tests against measurements.", "cell": {"atoms": "In40 Sn10 Zn10 O90", "side_Å": 12.62, "film's_density_g/cm³": 6.72}, "site": "cell 5, site 115 (InSn2), an O that was chosen at random, apart from its cell's others", "charges": [{"charge": "+2", "start": {"vacant_O_site_in_the_perfect_film,_which_isn't_the_chosen_one": {"its_metals_(and_how_many_O_each_has)": "In at 2.08 Å (6 O), In at 2.16 Å (6 O), In at 2.18 Å (6 O), In at 2.38 Å (6 O)", "Bader_charge_e": -1.3, "electron's_potential_energy_over_the_mean_at_O_eV": 0.04}}, "search": "20 relaxations at neighbouring places, 50 NEBs and 49 saddles", "hops": [{"hop": "the vacancy moves", "saddles_on_the_way": 2, "film's_change": {"furthest_move": "O by 2.65 Å", "move_over_0.5_Å": "9 O, 3 In and 1 Zn", "bonds_broken": "5 In–O, 1 Sn–O and 2 Zn–O", "bonds_made": "6 In–O and 1 Zn–O"}, "saddle": {"its_unstable_mode_moves_most": "O", "moving_O's_metals": "In at 1.99 Å (4 O), In at 2.03 Å (5 O), In at 2.48 Å (6 O)", "atoms_within_3.5_Å_of_the_moving_O_xyz": "O 0.00 0.00 0.00; In -0.89 1.24 1.27; In 1.04 -1.54 -0.81; In 0.00 1.22 -2.16; O -1.95 1.19 -1.28; O -0.47 -1.17 -2.38; O 2.29 -1.59 0.96; O 0.22 1.06 3.01; O 1.88 1.97 -1.70; In -2.65 -0.53 -2.09; In -2.11 -2.62 0.96", "imaginary_wavenumber_cm⁻¹": 144}, "end": {"metals_about_the_emptied_site": "In4"}, "end_over_the_start_eV": {"r²SCAN": -1.26, "HSE06": -1.26, "DD-PBE0": -1.27, "HISS": -1.44, "HSE06, relaxed": -1.26}, "barrier_eV": {"r²SCAN": 0.32, "HSE06": 0.21, "DD-PBE0": 0.2, "HISS": -0.03, "HSE06, relaxed": 0.2}, "barrier's_range_across_methods": {"eV": 0.34, "percent_of_their_mean": 194}, "zero-point_change_eV": 0.01, "other_saddles_that_slow_it": [{"over_r²SCAN's_highest_eV": {"r²SCAN": -0.03, "HSE06": 0.08, "DD-PBE0": 0.09, "HISS": 0.31}, "imaginary_wavenumber_cm⁻¹": 59, "zero-point_change_eV": -0.02, "prefactor_THz": {"100 °C": 290.0, "250 °C": 300.0, "400 °C": 310.0}}], "rates": {"100 °C": {"prefactor_THz": 23.0, "log10_of_the_rate_per_second": {"r²SCAN": 9.1, "HSE06": 10.3, "DD-PBE0": 10.3, "HISS": 10.6, "HSE06, relaxed": 10.4}, "range_in_decades": 1.6}, "250 °C": {"prefactor_THz": 27.0, "log10_of_the_rate_per_second": {"r²SCAN": 10.4, "HSE06": 11.3, "DD-PBE0": 11.3, "HISS": 11.7, "HSE06, relaxed": 11.4}, "range_in_decades": 1.4}, "400 °C": {"prefactor_THz": 29.0, "log10_of_the_rate_per_second": {"r²SCAN": 11.1, "HSE06": 11.8, "DD-PBE0": 11.8, "HISS": 12.3, "HSE06, relaxed": 11.9}, "range_in_decades": 1.3}}, "notes": ["Its rates count the other saddle given too, while the barrier and the prefactor beside them are those of r²SCAN's highest alone. A height over it is from single points at both saddles, as the search left them, with spin tested only at a narrow gap. Relaxed HSE06 takes HSE06's."]}, {"hop": "the vacancy moves", "saddles_on_the_way": 2, "at_the_highest": "a rearrangement on the way", "film's_change": {"furthest_move": "O by 2.66 Å", "move_over_0.5_Å": "3 O, 3 In and 1 Sn", "bonds_broken": "3 In–O and 2 Sn–O", "bonds_made": "4 In–O and 1 Sn–O"}, "saddle": {"its_unstable_mode_moves_most": "O", "moving_O's_metals": "In at 2.17 Å (5 O), In at 2.31 Å (5 O), In at 2.34 Å (6 O), Sn at 2.36 Å (6 O)", "atoms_within_3.5_Å_of_the_moving_O_xyz": "O 0.00 0.00 0.00; In 0.96 -0.03 -1.95; In -0.42 2.27 -0.02; In -1.98 -1.24 -0.08; Sn 1.04 -1.52 1.48; O -0.48 -2.45 0.59; O 1.08 2.09 -1.53; O 0.17 2.26 1.95; O 0.15 -0.57 2.97; O 1.53 -2.04 -1.96; O -2.77 -0.30 1.63; O -0.63 -0.32 -3.28; In -1.24 1.04 2.96", "imaginary_wavenumber_cm⁻¹": 53}, "end": {"metals_about_the_emptied_site": "In2Sn"}, "end_over_the_start_eV": {"r²SCAN": 0.16, "HSE06": 0.25, "DD-PBE0": 0.24, "HISS": 0.27, "HSE06, relaxed": 0.2}, "barrier_eV": {"r²SCAN": 0.32, "HSE06": 0.41, "DD-PBE0": 0.4, "HISS": 0.45, "HSE06, relaxed": 0.41}, "barrier's_range_across_methods": {"eV": 0.13, "percent_of_their_mean": 33}, "zero-point_change_eV": -0.01, "rates": {"100 °C": {"prefactor_THz": 3.3, "log10_of_the_rate_per_second": {"r²SCAN": 8.2, "HSE06": 7.0, "DD-PBE0": 7.0, "HISS": 6.5, "HSE06, relaxed": 7.0}, "range_in_decades": 1.8}, "250 °C": {"prefactor_THz": 3.3, "log10_of_the_rate_per_second": {"r²SCAN": 9.4, "HSE06": 8.6, "DD-PBE0": 8.6, "HISS": 8.2, "HSE06, relaxed": 8.6}, "range_in_decades": 1.3}, "400 °C": {"prefactor_THz": 3.3, "log10_of_the_rate_per_second": {"r²SCAN": 10.1, "HSE06": 9.5, "DD-PBE0": 9.5, "HISS": 9.2, "HSE06, relaxed": 9.5}, "range_in_decades": 1.0}}}, {"hop": "the vacancy moves", "saddles_on_the_way": 2, "film's_change": {"furthest_move": "O by 2.46 Å", "move_over_0.5_Å": "7 O and 5 In", "bonds_broken": "8 In–O and 1 Sn–O", "bonds_made": "8 In–O and 1 Sn–O"}, "saddle": {"its_unstable_mode_moves_most": "O", "moving_O's_metals": "In at 2.08 Å (5 O), In at 2.15 Å (6 O)", "atoms_within_3.5_Å_of_the_moving_O_xyz": "O 0.00 0.00 0.00; In 1.87 0.39 0.82; In -1.79 1.15 -0.26; In 1.42 -0.95 -2.13; O 2.36 -1.43 -0.18; O -0.78 2.74 0.67; O -1.00 -2.68 0.82; O -2.72 -0.37 1.23; In -1.28 -1.05 2.54; O -2.65 -0.30 -1.47; In 0.97 -2.93 0.24; In -2.62 -1.95 -0.35; O 2.32 0.90 -2.22; O 1.80 2.46 1.37", "imaginary_wavenumber_cm⁻¹": 134}, "end": {"metals_about_the_emptied_site": "In4"}, "end_over_the_start_eV": {"r²SCAN": -1.59, "HSE06": -1.58, "DD-PBE0": -1.59, "HISS": -1.64, "HSE06, relaxed": -1.59}, "barrier_eV": {"r²SCAN": 0.37, "HSE06": 0.5, "DD-PBE0": 0.5, "HISS": 0.66, "HSE06, relaxed": 0.5}, "barrier's_range_across_methods": {"eV": 0.28, "percent_of_their_mean": 56}, "zero-point_change_eV": -0.04, "rates": {"100 °C": {"prefactor_THz": 16.0, "log10_of_the_rate_per_second": {"r²SCAN": 8.2, "HSE06": 6.4, "DD-PBE0": 6.5, "HISS": 4.3, "HSE06, relaxed": 6.5}, "range_in_decades": 3.8}, "250 °C": {"prefactor_THz": 14.0, "log10_of_the_rate_per_second": {"r²SCAN": 9.6, "HSE06": 8.3, "DD-PBE0": 8.3, "HISS": 6.8, "HSE06, relaxed": 8.4}, "range_in_decades": 2.7}, "400 °C": {"prefactor_THz": 13.0, "log10_of_the_rate_per_second": {"r²SCAN": 10.3, "HSE06": 9.4, "DD-PBE0": 9.4, "HISS": 8.2, "HSE06, relaxed": 9.4}, "range_in_decades": 2.1}}}]}, {"charge": "0", "start": {"vacant_O_site_in_the_perfect_film": {"its_metals_(and_how_many_O_each_has)": "Sn at 2.03 Å (6 O), Sn at 2.07 Å (6 O), In at 2.10 Å (6 O)", "Bader_charge_e": -1.3, "electron's_potential_energy_over_the_mean_at_O_eV": -0.07}, "trapped_electrons": {"of_the_highest_filled_level": "Sn with 4 O has 17% (and gains 0.71 e), Sn with 5 O has 8% (and gains 0.35 e)", "closest_of_those_metals": "Sn–Sn at 3.22 Å, against 3.28 in the perfect film"}}, "search": "13 relaxations at neighbouring places, 15 NEBs and 16 saddles", "ionising": "It can give electrons to the conduction band. In r²SCAN the lowest such way found has its top 0.05 eV over the start. That is only an upper bound, and has no rate, since the band lies well over its true edge at this k-point.", "hops": "None with a converged saddle and its electrons trapped all the way was found within about 3.5 eV, which doesn't show that there is none.", "notes": ["The search went on past any minimum in which its electrons stayed on the same two metals, or in the same lone pair of a Sn, Sb or Ge, and counted that as its own site."]}], "note_on_the_runs": "A run of rough relaxations has up to four, with the time of all and the steps of the longest.", "run_times": ["rough r²SCAN relaxations of a search, in our DFT code, 10 runs (149 atoms): 67 to 702 s each on 4 vCPUs (AMD EPYC, Intel Xeon).", "rough r²SCAN bands, with their saddles and descents, in our DFT code, 65 runs (149 atoms): 138 to 3,117 s each on 4 vCPUs (AMD EPYC, AMD EPYC 9755, Intel Xeon).", "r²SCAN saddle search and single point, in our DFT code, 4 runs (149 atoms): 192 to 448 s each on 8 vCPUs (AMD EPYC, AMD EPYC 9755, Intel Xeon).", "single points in HSE06, DD-PBE0, HISS, with the search for lower states, in our DFT code, 6 runs (149 atoms): 38 to 49 s each on one H100.", "HSE06 saddle search and single point, in our DFT code, 3 runs (149 atoms): 29 to 37 s each on one H100.", "r²SCAN relaxation and single point, in our DFT code, 3 runs (149 atoms): 184 to 412 s each on 8 vCPUs (Intel Xeon).", "HSE06 relaxation and single point, in our DFT code, 3 runs (149 atoms): 22 to 25 s each on one H100.", "the whole cell's rough r²SCAN force constants, by finite differences, in our DFT code, 7 runs (149 atoms): 140 to 202 s each on one H100.", "single points in r²SCAN, HSE06, DD-PBE0, HISS, with the search for lower states, in our DFT code, 6 runs (149 atoms): 36 to 43 s each on one H100."]}